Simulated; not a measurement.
{"series": "On the (10-14) face of a dichloride of the CdCl₂ type, a metal atom takes 2 py", "what_changes": "the compound", "about": "These values are gathered from the members' own records, and the series may have further members that aren't given here. A pair of members is compared in the methods that have both. The methods disagree on it if two put it in opposite orders, each by more than any stated margin, and it's otherwise too close to tell if one is within that margin. Signs are counted likewise. A percentage is null where the mean size is within the margin. Agreement between methods doesn't show that they're right.", "quantities": [{"quantity": "the energy to take up the last ligand, in eV", "methods_and_checks": ["A model of a step in thermal atomic layer etching. Materials and reagents are varied systematically, so this pair needn't be a known or workable etch. Each value is the energy of its equation's right side less the left, so a large positive one is a very unfavourable step. What isn't in square brackets is a gas. Each gas is the one written molecule, though some would condense or form dimers, as those of Al and Ga do strongly. Plane-wave PAW DFT, with no zero-point terms. Learned potentials proposed the structures, r²SCAN+rVV10 converged them, and any other method is a single point on those. RPBE has no dispersion term, so can put a state that dispersion binds, as it does a large adsorbed molecule, far too high. This sort of step hasn't been checked against measurements on surfaces. With two or more ligands on the atom, one search alone can miss a far lower form. "], "members": [{"member": "CoCl₂", "note": "[Co with 1 py] + pyridine → [Co with 2 py]. With 2 py, a form with a ligand on a neighbouring atom may lie lower. With 2 py, 1 of the surface's own Cl has gone to a new site, and that state's energy includes this, on which the methods can differ much. py is pyridine. HSE06-D3(BJ) is less sure here.", "r²SCAN+rVV10": -0.54, "HSE06-D3(BJ)": -0.44, "rev-vdW-DF2": -0.6, "RPBE": 0.4}, {"member": "FeCl₂", "note": "[Fe with 1 py] + pyridine → [Fe with 2 py]. With 2 py, a form with a ligand on a neighbouring atom may lie lower. With 2 py, the Fe atom has moved 2.1 Å from its site, and is already partly removed. py is pyridine. HSE06-D3(BJ), RPBE and rev-vdW-DF2 are less sure here. Its own record lists a doubt.", "r²SCAN+rVV10": -0.56, "HSE06-D3(BJ)": -0.42, "rev-vdW-DF2": -0.71, "RPBE": -0.09}, {"member": "MgCl₂", "note": "[Mg with 1 py] + pyridine → [Mg with 2 py]. With 2 py, 1 of the surface's own Cl has gone to a new site, and that state's energy includes this, on which the methods can differ much. py is pyridine. By a learned potential, the surface with 2 py on its Mg atom is metastable by about 0.8 eV.", "r²SCAN+rVV10": -0.36, "HSE06-D3(BJ)": -0.4, "rev-vdW-DF2": -0.29, "ωB97M-V": -0.43}, {"member": "MnCl₂", "note": "[Mn with 1 py] + pyridine → [Mn with 2 py]. With 2 py, 1 of the surface's own Cl has gone to a new site, and that state's energy includes this, on which the methods can differ much. py is pyridine. By a learned potential, the surface with 2 py on its Mn atom is metastable by about 0.8 eV.", "r²SCAN+rVV10": -0.51, "HSE06-D3(BJ)": -0.5, "rev-vdW-DF2": -0.49, "RPBE": 0.48, "ωB97M-V": -0.51}, {"member": "NiCl₂", "note": "[Ni with 1 py] + pyridine → [Ni with 2 py]. With 2 py, a form with a ligand on a neighbouring atom may lie lower. With 2 py, 1 of the surface's own Cl has gone to a new site, and that state's energy includes this, on which the methods can differ much. py is pyridine. Its own record lists a doubt.", "HSE06-D3(BJ)": -0.25, "rev-vdW-DF2": -0.27, "ωB97M-V": -0.29}]}, {"quantity": "the energy for the atom to leave with its ligands, in eV", "methods_and_checks": ["A model of a step in thermal atomic layer etching. Materials and reagents are varied systematically, so this pair needn't be a known or workable etch. Each value is the energy of its equation's right side less the left, so a large positive one is a very unfavourable step. What isn't in square brackets is a gas. Each gas is the one written molecule, though some would condense or form dimers, as those of Al and Ga do strongly. Plane-wave PAW DFT, with no zero-point terms. Learned potentials proposed the structures, r²SCAN+rVV10 converged them, and any other method is a single point on those. RPBE has no dispersion term, so can put a state that dispersion binds, as it does a large adsorbed molecule, far too high. This sort of step hasn't been checked against measurements on surfaces. With two or more ligands on the atom, one search alone can miss a far lower form. "], "members": [{"member": "CoCl₂", "note": "[Co with 2 py] → [vacancy] + CoCl₂(py)₂. With 2 py, a form with a ligand on a neighbouring atom may lie lower. With 2 py, 1 of the surface's own Cl has gone to a new site, and that state's energy includes this, on which the methods can differ much. HSE06-D3(BJ) is less sure here.", "r²SCAN+rVV10": 1.94, "HSE06-D3(BJ)": 2.08, "rev-vdW-DF2": 1.43}, {"member": "FeCl₂", "note": "[Fe with 2 py] → [vacancy] + FeCl₂(py)₂. With 2 py, a form with a ligand on a neighbouring atom may lie lower. With 2 py, the Fe atom has moved 2.1 Å from its site, and is already partly removed. HSE06-D3(BJ), RPBE and rev-vdW-DF2 are less sure here. Its own record lists a doubt.", "r²SCAN+rVV10": 1.57, "HSE06-D3(BJ)": 2.78, "rev-vdW-DF2": 0.89, "RPBE": -0.87}, {"member": "MgCl₂", "note": "[Mg with 2 py] → [vacancy] + MgCl₂(py)₂. With 2 py, 1 of the surface's own Cl has gone to a new site, and that state's energy includes this, on which the methods can differ much. By a learned potential, the surface with 2 py on its Mg atom is metastable by about 0.8 eV.", "r²SCAN+rVV10": 2.28, "HSE06-D3(BJ)": 2.45, "rev-vdW-DF2": 2.01, "RPBE": 0.04, "ωB97M-V": 2.43}, {"member": "MnCl₂", "note": "[Mn with 2 py] → [vacancy] + MnCl₂(py)₂. With 2 py, 1 of the surface's own Cl has gone to a new site, and that state's energy includes this, on which the methods can differ much. By a learned potential, the surface with 2 py on its Mn atom is metastable by about 0.8 eV.", "r²SCAN+rVV10": 2.19, "HSE06-D3(BJ)": 2.4, "rev-vdW-DF2": 1.77, "RPBE": -0.33, "ωB97M-V": 2.45}, {"member": "NiCl₂", "note": "[Ni with 2 py] → [vacancy] + NiCl₂(py)₂. With 2 py, a form with a ligand on a neighbouring atom may lie lower. With 2 py, 1 of the surface's own Cl has gone to a new site, and that state's energy includes this, on which the methods can differ much. In r²SCAN+rVV10 another spin of NiCl₂(py)₂ lies within 0.3 eV, which the other methods didn't calculate and may prefer. Its own record lists a doubt.", "r²SCAN+rVV10": 2.44, "HSE06-D3(BJ)": 2.26, "rev-vdW-DF2": 2.12, "ωB97M-V": 2.52}]}, {"quantity": "the energy of the whole removal from this site, in eV", "methods_and_checks": ["A model of a step in thermal atomic layer etching. Materials and reagents are varied systematically, so this pair needn't be a known or workable etch. Each value is the energy of its equation's right side less the left, so a large positive one is a very unfavourable step. What isn't in square brackets is a gas. Each gas is the one written molecule, though some would condense or form dimers, as those of Al and Ga do strongly. Plane-wave PAW DFT, with no zero-point terms. Learned potentials proposed the structures, r²SCAN+rVV10 converged them, and any other method is a single point on those. RPBE has no dispersion term, so can put a state that dispersion binds, as it does a large adsorbed molecule, far too high. This sort of step hasn't been checked against measurements on surfaces. With two or more ligands on the atom, one search alone can miss a far lower form. "], "members": [{"member": "CoCl₂", "note": "[surface] + 2 pyridine → [vacancy] + CoCl₂(py)₂. HSE06-D3(BJ) is less sure here.", "r²SCAN+rVV10": 0.12, "HSE06-D3(BJ)": 0.41, "rev-vdW-DF2": -0.34, "RPBE": -0.86, "ωB97M-V": 0.53}, {"member": "FeCl₂", "note": "[surface] + 2 pyridine → [vacancy] + FeCl₂(py)₂. HSE06-D3(BJ), RPBE and rev-vdW-DF2 are less sure here. Its own record lists a doubt.", "r²SCAN+rVV10": -0.23, "HSE06-D3(BJ)": 1.13, "rev-vdW-DF2": -0.93, "RPBE": -1.46}, {"member": "MgCl₂", "note": "[surface] + 2 pyridine → [vacancy] + MgCl₂(py)₂.", "r²SCAN+rVV10": 0.65, "HSE06-D3(BJ)": 0.77, "rev-vdW-DF2": 0.55, "RPBE": 0.05, "ωB97M-V": 0.71}, {"member": "MnCl₂", "note": "[surface] + 2 pyridine → [vacancy] + MnCl₂(py)₂.", "r²SCAN+rVV10": 0.45, "HSE06-D3(BJ)": 0.69, "rev-vdW-DF2": 0.17, "RPBE": -0.4, "ωB97M-V": 0.69}, {"member": "NiCl₂", "note": "[surface] + 2 pyridine → [vacancy] + NiCl₂(py)₂. In r²SCAN+rVV10 another spin of NiCl₂(py)₂ lies within 0.3 eV, which the other methods didn't calculate and may prefer. Its own record lists a doubt.", "r²SCAN+rVV10": 0.7, "rev-vdW-DF2": 0.55, "RPBE": -0.08, "ωB97M-V": 0.8}]}, {"quantity": "the energy of the whole removal from the bulk crystal, in eV", "methods_and_checks": ["A model of a step in thermal atomic layer etching. Materials and reagents are varied systematically, so this pair needn't be a known or workable etch. Each value is the energy of its equation's right side less the left, so a large positive one is a very unfavourable step. What isn't in square brackets is a gas. Each gas is the one written molecule, though some would condense or form dimers, as those of Al and Ga do strongly. Plane-wave PAW DFT, with no zero-point terms. Learned potentials proposed the structures, r²SCAN+rVV10 converged them, and any other method is a single point on those. RPBE has no dispersion term, so can put a state that dispersion binds, as it does a large adsorbed molecule, far too high. This sort of step hasn't been checked against measurements on surfaces. With two or more ligands on the atom, one search alone can miss a far lower form. "], "members": [{"member": "CoCl₂", "note": "[Co's share of the crystal] + 2 pyridine → CoCl₂(py)₂.", "r²SCAN+rVV10": -0.43, "HSE06-D3(BJ)": -0.27, "rev-vdW-DF2": -0.57, "RPBE": -0.96, "ωB97M-V": -0.2}, {"member": "FeCl₂", "note": "[Fe's share of the crystal] + 2 pyridine → FeCl₂(py)₂. Its own record lists a doubt.", "r²SCAN+rVV10": -0.49, "HSE06-D3(BJ)": -0.16, "rev-vdW-DF2": -0.56, "RPBE": -0.97}, {"member": "MgCl₂", "note": "[Mg's share of the crystal] + 2 pyridine → MgCl₂(py)₂.", "r²SCAN+rVV10": -0.03, "HSE06-D3(BJ)": 0.08, "rev-vdW-DF2": -0.1, "RPBE": -0.41, "ωB97M-V": 0.02}, {"member": "MnCl₂", "note": "[Mn's share of the crystal] + 2 pyridine → MnCl₂(py)₂.", "r²SCAN+rVV10": -0.07, "HSE06-D3(BJ)": 0.09, "rev-vdW-DF2": -0.25, "RPBE": -0.61, "ωB97M-V": 0.07}, {"member": "NiCl₂", "note": "[Ni's share of the crystal] + 2 pyridine → NiCl₂(py)₂. In r²SCAN+rVV10 another spin of NiCl₂(py)₂ lies within 0.3 eV, which the other methods didn't calculate and may prefer. Its own record lists a doubt.", "r²SCAN+rVV10": -0.11, "HSE06-D3(BJ)": -0.08, "rev-vdW-DF2": -0.17, "RPBE": -0.58, "ωB97M-V": -0.04}], "agreement": {"margin": 0.03, "all methods but RPBE": {"on_each_member's_sign": {"agree": 3, "disagree": 2}, "on_each_pair's_order": {"agree": 7, "disagree": 3}}, "all methods": {"on_each_member's_sign": {"agree": 3, "disagree": 2}, "on_each_pair's_order": {"agree": 7, "disagree": 3}}, "HSE06-D3(BJ) against r²SCAN+rVV10": {"on_each_member's_sign": {"agree": 3, "disagree": 1, "too_close_to_tell": 1}, "on_each_pair's_order": {"agree": 8, "disagree": 1, "too_close_to_tell": 1}, "mean_difference": 0.158, "mean_absolute_difference_as_percent_of_the_mean_size": 69.9, "mean_absolute_difference_in_changes_between_members_as_percent_of_their_mean_size": 50.8}, "rev-vdW-DF2 against r²SCAN+rVV10": {"on_each_member's_sign": {"agree": 4, "disagree": 0, "too_close_to_tell": 1}, "on_each_pair's_order": {"agree": 8, "disagree": 1, "too_close_to_tell": 1}, "mean_difference": -0.104, "mean_absolute_difference_as_percent_of_the_mean_size": 46.0, "mean_absolute_difference_in_changes_between_members_as_percent_of_their_mean_size": 24.2}, "ωB97M-V against r²SCAN+rVV10": {"on_each_member's_sign": {"agree": 2, "disagree": 1, "too_close_to_tell": 1}, "on_each_pair's_order": {"agree": 5, "disagree": 1}, "mean_difference": 0.122, "mean_absolute_difference_as_percent_of_the_mean_size": 76.6, "mean_absolute_difference_in_changes_between_members_as_percent_of_their_mean_size": 49.2}, "RPBE against r²SCAN+rVV10": {"on_each_member's_sign": {"agree": 4, "disagree": 0, "too_close_to_tell": 1}, "on_each_pair's_order": {"agree": 8, "disagree": 0, "too_close_to_tell": 2}, "mean_difference": -0.48, "mean_absolute_difference_as_percent_of_the_mean_size": 212.4, "mean_absolute_difference_in_changes_between_members_as_percent_of_their_mean_size": 29.7}}}]}